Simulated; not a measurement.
{"property": "segregation of a dopant, solute or vacancy to a planar fault", "host": "Ru", "host_structure": "hcp", "fault": "coherent twin boundary on (1 0 -1 2)", "guest": "Re on a site of Ru", "series": ["Guests on sites of Ru at the coherent twin boundary on (1 0 -1 2) in hcp Ru"], "definition": "A segregation energy is that of the cell with the guest at a site, less that with it at the reference, 8.2 Å from the fault's middle. A negative one means that the fault binds the guest. The crystal is mirrored across the boundary.", "method": "r²SCAN, with plane waves and PAW, in a fixed periodic cell of 264 sites, in which the faults lie 17 Å apart and the guest 10.3 Å from its images. The learned potential PET-MAD, which knows no charge, relaxed 15 starts, with the guest or its neighbours pushed off each site. r²SCAN relaxed every atom, from each ideal site, keeping each start's symmetry. The plane waves faded out smoothly about a cutoff of 450 eV, with Gaussian smearing of 0.2 eV, and energies are taken to zero width. It was relaxed on 3×3×1 k-points, and its energy is on 6×6×2. The DFT code's search for lower electronic states ran on each final structure, on the coarser mesh, and included magnetic ones. PBEsol and RPBE repeated the main sites as single points on r²SCAN's structures, at 360 and 360 eV. The structures were scaled by 0.996 for PBEsol and 1.011 for RPBE, which brings the pure host to that functional's own volume. There is no spin–orbit coupling, and no vibration or temperature. Neighbours are listed out to 3.22 Å, or to 1.22 times the nearest one's distance if that is more.", "known_errors": "These segregation energies haven't been checked against measurements. Wider or longer cells, or denser k-meshes, moved the energies of ten substitutional solutes in nonmagnetic elemental metals by 0.005 eV (5%) on average, and at most by 0.02. Larger cells weren't tried in compounds. A search with three times the starts and no symmetry changed one of 13 cases drawn at random, none of them an interstitial, by over 0.01 eV. That was Ni in TiN, by 0.06, which can leave its site in several directions. A metal's expansion is an estimate, corrected by the finer mesh's stress and a guessed stiffness, and can differ by 0.05 Å from its relaxed structure's.", "segregation_energy_on_the_tighter_site_in_the_fault's_middle_plane_eV": {"r2SCAN": -0.019, "PBEsol": 0.01, "RPBE": -0.018}, "agreement": "A method is within 0.01 of zero, so the sign is unsure. They span 0.029, or 185% of their mean size.", "sites": [{"height_ang": 0.0, "segregation_energy_eV": {"r2SCAN": -0.019, "PBEsol": 0.01, "RPBE": -0.018}, "r2SCAN": {"without_the_guest": {"neighbours_ang": "4 Ru at 2.530, 1 Ru at 2.589, 4 Ru at 2.641, 2 Ru at 2.704", "bader_charge_e": -0.01}, "neighbours_ang": "4 Ru at 2.527, 1 Ru at 2.586, 4 Ru at 2.644, 2 Ru at 2.737", "move_off_the_site_ang": 0.01, "bader_charge_e": 0.36, "segregation_on_the_coarser_mesh_eV": -0.014}}, {"height_ang": 0.0, "segregation_energy_eV": {"r2SCAN": 0.008, "PBEsol": -0.025, "RPBE": 0.023}, "r2SCAN": {"without_the_guest": {"neighbours_ang": "1 Ru at 2.589, 4 Ru at 2.669, 2 Ru at 2.704, 4 Ru at 2.928, 2 Ru at 2.934", "bader_charge_e": 0.01}, "neighbours_ang": "1 Ru at 2.596, 4 Ru at 2.670, 2 Ru at 2.687, 6 Ru at 2.926", "move_off_the_site_ang": 0.01, "bader_charge_e": 0.33, "segregation_on_the_coarser_mesh_eV": 0.011}}, {"height_ang": -1.31, "segregation_energy_eV": {"r2SCAN": -0.017}, "r2SCAN": {"without_the_guest": {"neighbours_ang": "1 Ru at 2.619, 2 Ru at 2.641, 2 Ru at 2.647, 2 Ru at 2.669, 2 Ru at 2.704, 2 Ru at 2.715, 1 Ru at 2.802", "bader_charge_e": -0.01}, "neighbours_ang": "1 Ru at 2.625, 2 Ru at 2.639, 4 Ru at 2.656, 2 Ru at 2.710, 2 Ru at 2.715, 1 Ru at 2.818", "move_off_the_site_ang": 0.01, "bader_charge_e": 0.34, "segregation_on_the_coarser_mesh_eV": -0.017}}, {"height_ang": -7.66, "segregation_energy_eV": {"r2SCAN": -0.007}, "r2SCAN": {"without_the_guest": {"neighbours_ang": "3 Ru at 2.635, 2 Ru at 2.644, 1 Ru at 2.652, 4 Ru at 2.704, 2 Ru at 2.709", "bader_charge_e": 0.0}, "neighbours_ang": "3 Ru at 2.634, 2 Ru at 2.645, 1 Ru at 2.652, 6 Ru at 2.709", "move_off_the_site_ang": 0.0, "bader_charge_e": 0.35, "segregation_on_the_coarser_mesh_eV": -0.002}}, {"height_ang": -8.18, "role": "the reference", "stands_at_eV": 0.0, "r2SCAN": {"without_the_guest": {"neighbours_ang": "4 Ru at 2.637, 2 Ru at 2.654, 2 Ru at 2.697, 2 Ru at 2.704, 2 Ru at 2.709", "bader_charge_e": 0.0}, "neighbours_ang": "3 Ru at 2.635, 1 Ru at 2.641, 2 Ru at 2.656, 2 Ru at 2.703, 4 Ru at 2.710", "move_off_the_site_ang": 0.0, "bader_charge_e": 0.35}}], "relaxation_volume_at_the_reference_from_the_cell's_pressure_r2SCAN_ang3": 1.1, "clean_fault_r2SCAN": {"energy_mJ_per_m2": 981, "expansion_along_the_normal_ang": 0.09, "volume_for_each_site_ang3": 13.57}, "perfect_crystal_r2SCAN": {"space_group": "P6_3/mmc (194)", "unstrained_cell_to_which_the_indices_refer": {"a_ang": 2.704, "b_ang": 2.704, "c_ang": 4.263, "alpha": 90.0, "beta": 90.0, "gamma": 120.0}, "bulk_modulus_at_fixed_shape_and_sites_GPa": 338}, "structures_r2SCAN": {"about": "The atoms are those nearest the guest, in Å from it, with z along the fault's normal.", "cell_ang": [[8.113, -6.333, 0.0], [8.113, 6.333, 0.0], [0.0, 0.0, 34.85]], "at_a_height_of_0.0_ang": ["Re 0.000 0.000 0.000", "Ru -1.359 -0.869 -1.946", "Ru -1.359 -0.869 1.946", "Ru 1.359 -0.869 -1.946", "Ru 1.359 -0.869 1.946", "Ru 0.000 -2.586 0.000", "Ru -1.350 1.858 -1.310", "Ru -1.350 1.858 1.310", "Ru 1.350 1.858 -1.310", "Ru 1.350 1.858 1.310", "Ru 2.737 0.008 0.000", "Ru -2.737 0.008 0.000", "Ru 0.000 0.881 -3.455", "Ru 0.000 0.881 3.455", "Ru 2.706 -2.585 0.000", "Ru -2.706 -2.585 0.000", "Ru 0.000 3.748 0.000", "Ru 0.000 -2.869 -2.921", "Ru 0.000 -2.869 2.921", "Ru -2.704 0.882 -3.454", "Ru -2.704 0.882 3.454", "Ru 2.704 0.882 -3.454", "Ru 2.704 0.882 3.454", "Ru 0.000 3.463 -2.919", "Ru 0.000 3.463 2.919", "Ru 4.058 -0.876 -1.956", "Ru 4.058 -0.876 1.956", "Ru -4.058 -0.876 -1.956", "Ru -4.058 -0.876 1.956", "Ru -2.704 3.752 0.000"], "at_the_reference": ["Re 0.000 0.000 0.000", "Ru 0.000 2.583 0.516", "Ru -1.356 0.848 2.095", "Ru 1.356 0.848 2.095", "Ru 0.000 -0.275 -2.626", "Ru 1.354 -2.021 -1.065", "Ru -1.354 -2.021 -1.065", "Ru 1.349 -1.747 1.561", "Ru -1.349 -1.747 1.561", "Ru 2.708 0.003 -0.005", "Ru -2.708 0.003 -0.005", "Ru -1.360 1.727 -1.587", "Ru 1.360 1.727 -1.587", "Ru 0.000 -0.874 3.652", "Ru -2.707 2.585 0.520", "Ru 2.707 2.585 0.520", "Ru 2.705 -0.281 -2.626", "Ru -2.705 -0.281 -2.626", "Ru 0.000 -3.752 0.520", "Ru 0.000 2.865 3.154", "Ru 0.000 -2.868 -3.162", "Ru 2.704 -0.874 3.652", "Ru -2.704 -0.874 3.652", "Ru -1.351 4.311 -1.067", "Ru 1.351 4.311 -1.067", "Ru -4.055 0.850 2.098", "Ru 4.055 0.850 2.098", "Ru 2.704 -3.751 0.519", "Ru -2.704 -3.751 0.519", "Ru 4.056 -2.021 -1.069"]}, "run_times": ["r²SCAN relaxation of the perfect crystal, in the DFT code (2 atoms): 19 s on 8 vCPUs (AMD EPYC).", "a search of a boundary's structures on the learned potential PET-MAD (44 atoms): 78 s on 16 vCPUs (AMD EPYC).", "r²SCAN relaxation of a fault, with single points of it and of the perfect crystal, in the DFT code (44 atoms): 1,285 s on 16 vCPUs (AMD EPYC).", "a search of a guest's sites and forms on the learned potential PET-MAD (264 atoms): 105 s on 16 vCPUs (AMD EPYC).", "r²SCAN runs of the wide cell without a guest, in the DFT code, 2 runs (264 atoms): 411 to 813 s each on 16 vCPUs (AMD EPYC).", "r²SCAN relaxation and single point of a guest at one site, in the DFT code, 5 runs (264 atoms): 174 to 198 s each on one H200.", "PBEsol search for the perfect crystal's volume, in the DFT code (2 atoms): 7 s on 8 vCPUs (AMD EPYC).", "PBEsol single points on r²SCAN's structures, in the DFT code, 3 runs (264 atoms): 1,304 to 2,804 s each on 32 vCPUs (AMD EPYC, Intel Xeon).", "RPBE search for the perfect crystal's volume, in the DFT code (2 atoms): 9 s on 8 vCPUs (AMD EPYC).", "RPBE single points on r²SCAN's structures, in the DFT code, 3 runs (264 atoms): 1,931 to 2,516 s each on 32 vCPUs (AMD EPYC, Intel Xeon)."]}